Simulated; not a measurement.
{"reaction": "Rh(Me-amd)(CO)2 + NH3 → RhH(Me-amd)(NH2)(CO)2", "what": "Oxidative addition in the gas: the metal inserts into the N–H bond of NH3.", "abbreviations": {"Me-amd": "N,N'-dimethylacetamidinate, C4H9N2"}, "about": "One reaction of two uncharged molecules in the gas. The first is a precursor for atomic layer or chemical vapour deposition, a fragment of one or the product of its earlier exchanges, and the other a co-reactant, etchant, by-product or radical that it may meet. Such reactions run where doses overlap, and are only analogues of those on a surface. The reaction was listed by rule, so the same pair may react faster in another way, and its molecules may never have been made. Each is taken as a monomer, though some, such as BH3 and many of Al's, dimerise. Formulas show which atoms are joined, and no multiple bonds.", "method": {"program": "PySCF 2.15.1, in Gaussian basis sets with density fitting. Elements beyond Kr have scalar-relativistic core potentials, and lighter ones no relativity.", "search": "The learned potential OrbMol-v2 searched each molecule's shapes, conformers and spins. It sought the path from random guesses with the bonds half made, and by drawing the free molecules together, and followed each saddle down on both sides. Isomers of one complex are taken to interconvert freely.", "structures": "The lowest few forms of each molecule and the lowest path's saddles were relaxed in ωB97X-D3(BJ), in def2-TZVP with def2-SVP on C and H. So were that path's intermediates, and the reactants' complex and the deepest one where the potential binds them by over 34 kJ/mol, in one whole spin. That functional also gave the harmonic vibrations (by finite differences), the dipoles, the Mayer bond orders and the Hirshfeld charges, whose free atoms are spherical, spin-restricted Hartree–Fock ones.", "energies": "Single points on those structures in def2-TZVPD, with no counterpoise correction. ωB97M-V is the main method, and each molecule has the spin that is lowest in it. Open shells are unrestricted, and so is a singlet saddle, pair's complex or molecule with a partly filled d shell, where ωB97X-D3(BJ) finds that lower. Those states were tested for stability only in that functional, from which the others start. The d⁰ molecules of Cr, Ru and Os were tested too, unless a doubt says otherwise, but are taken as open shells only where all four functionals prefer that by 8 kJ/mol or more, since exact exchange favours it. Other singlet molecules are restricted and untested. r²SCAN has no exact exchange, and usually puts barriers too low. Spin–orbit coupling is left out, but for the levels of free O, OH and halogen atoms, which are from separate first-order PBE0 runs in our DFT code.", "thermal_terms": "Ideal gases at 1 bar, of rigid rotors with unscaled harmonic vibrations, each in one conformer. The entropy of modes under about 100 cm⁻¹ is damped by Grimme's formula. All the methods share these terms.", "rates": "Transition-state theory from the free reactants over each saddle, with Eckart's tunnelling. That is in series with their meeting, as hard spheres 5 Å across, and with the products' parting, by detailed balance with such a meeting (or for a single product, with its falling apart at kT/h). They're forward rates, in the limit of high pressure, with any complex in a steady state. An error of 10 kJ/mol changes one eightfold at 300 °C. The shared entropies' error can be tenfold too, and isn't in the spread."}, "known_errors": ["Against measurements on small molecules, ωB97M-V missed three of our five marks. Its reaction enthalpies are off by 7 kJ/mol on average (8%) in 27 cases with no transition metal, which passed, and by 20 (24%) in 14 with one, which missed. Its 16 rates of abstraction are off threefold on average, which passed. Its 12 other rates are off twentyfold, and their changes between like cases by 106%, which missed. The worst are its only two of transition metals: Ti(NMe2)4 with NH3 is ten million times too slow, for no known reason, and Fe(CO)4 with H2, which changes spin, 20,000 times too fast. Its 20 activation energies are off by 7 kJ/mol (42%), which missed. In that order CCSD(T), which lacks that Ti case, is off by 6%, 16%, elevenfold, eightfold and 21%. Four more cases have no calculated rate. Nearly all the rates are of silanes and germanes, and none is of Mo, W, Ru, Rh or Ir, nor of an exchange between centres, a silylation, an addition to an oxo or a transfer of O.", "In 47 random cases with a rate, most of them small, a separate search from other random starts gave one over ten times higher in 1 (2%), by 300,000 times, and over ten times lower in 2.", "DFT refines only the potential's lowest saddle for a stage, unless that fails. "], "molecules": {"Rh(Me-amd)(CO)2": {"spin": "singlet", "charges_e": ["Rh +0.22"], "dipole_D": 3.68, "symmetry_number": 1}, "NH3": {"spin": "singlet", "reacting_bonds": ["N–H 1.01 Å, order 1.00"], "charges_e": ["N -0.33"], "dipole_D": 1.7, "symmetry_number": 3}, "RhH(Me-amd)(NH2)(CO)2": {"spin": "singlet", "reacting_bonds": ["Rh–N 2.04 Å, order 0.86", "Rh–H 1.56 Å, order 0.87"], "charges_e": ["Rh +0.40"], "dipole_D": 1.58, "symmetry_number": 1}}, "the_parted_bond_in_the_product": "N–H 2.54 Å, order 0.03", "reaction_enthalpy_at_298_K_kJ_mol": {"ωB97M-V": 106.8, "PW6B95-D3(BJ)": 118.3, "PBE0-D3(BJ)": 111.1, "r²SCAN-D4": 87.8, "range": "30.5 kJ/mol, 29% of their mean size", "signs": "agree"}, "of_which_zero_point_kJ_mol": 2.0, "reaction_entropy_at_298_K_J_mol_K": -153.0, "ωB97M-V_reaction_free_energy_at_1_bar_kJ_mol": {"100 °C": 163.9, "200 °C": 179.0, "300 °C": 193.8, "400 °C": 208.4}, "paths": [{"whole_spin": "singlet", "tries": 240, "path": "The lowest found. A lower one may exist.", "stages": [{"saddle_between": "the reactants' complex and the product, by descents on the potential, whose saddle is like this one", "imaginary_mode_cm-1": "1208i", "enthalpy_over_the_free_reactants_at_298_K_kJ_mol": {"ωB97M-V": 176.2, "PW6B95-D3(BJ)": 182.0, "PBE0-D3(BJ)": 171.5, "r²SCAN-D4": 150.7, "range": "31.3 kJ/mol, 18% of their mean size", "signs": "agree"}, "of_which_zero_point_kJ_mol": -5.6, "entropy_at_298_K_J_mol_K": -142.5, "parting": ["N–H 1.54 Å, order 0.25"], "forming": ["Rh–N 2.05 Å, order 0.69", "Rh–H 1.56 Å, order 0.69"], "charge_on_the_first_reactants_atoms_e": 0.13, "structure_Å": "Rh 0.00 0.00 0.00; C -1.61 -1.19 2.51; H -0.81 -1.94 2.58; H -2.56 -1.72 2.69; H -1.46 -0.47 3.34; N -1.57 -0.57 1.21; C -2.57 0.14 0.67; C -3.95 0.13 1.29; H -3.92 0.58 2.29; H -4.31 -0.90 1.40; H -4.67 0.69 0.68; N -2.21 0.80 -0.40; C -3.14 1.60 -1.17; H -3.97 1.00 -1.59; H -3.58 2.43 -0.60; H -2.60 2.04 -2.02; C 0.33 1.45 1.23; O 0.50 2.24 2.02; C 1.36 0.48 -1.22; O 2.18 0.76 -1.96; N -0.12 -1.89 -0.77; H 0.83 -1.29 0.28; H -1.07 -2.19 -0.62; H 0.14 -1.97 -1.75"}]}], "rates": {"°C": [100, 200, 300, 400], "log10_rate_constant_cm3_per_molecule_and_s": {"ωB97M-V": [-38.1, -32.9, -29.4, -26.9], "PW6B95-D3(BJ)": [-38.9, -33.5, -30.0, -27.4], "PBE0-D3(BJ)": [-37.4, -32.4, -29.0, -26.6], "r²SCAN-D4": [-34.5, -30.1, -27.1, -25.0], "range": [4.4, 3.4, 2.9, 2.4]}, "ωB97M-V_log10_chance_per_collision": [-28.8, -23.7, -20.3, -17.8], "ωB97M-V_limited_at_300_°C_by": "a saddle", "ωB97M-V_tunnelling_factor_at_the_highest_saddle": [2.9, 1.9, 1.5, 1.3]}, "doubts": ["A single product has to lose its energy in collisions, so at a reactor's low pressure the rate can be far lower, or the product may fall apart in another way.", "Some of these results are doubtful; see the notes after them."], "notes_on_the_results": {"doubts": ["In ωB97X-D3(BJ) RhH(Me-amd)(NH2)(CO)2 has a singlet form at least 46 kJ/mol lower, in which a new N–C bond has formed, so it may not last."]}, "run_times": ["search over shapes, conformers and spins, with the learned potential OrbMol-v2, 3 runs (4 to 24 atoms): 12 to 228 s each on 4 vCPUs (AMD EPYC).", "ωB97X-D3(BJ) relaxations and vibrations, and single points in four functionals, in PySCF, 2 runs (20 to 24 atoms): 1,319 to 5,264 s each on 16 vCPUs (AMD EPYC).", "ωB97X-D3(BJ) relaxations and vibrations, and single points in four functionals, in PySCF (4 atoms): 16 s on 4 vCPUs (AMD EPYC).", "search for a reaction's path, with the learned potential OrbMol-v2, 3 runs (24 atoms): 586 to 1,113 s each on 16 vCPUs (AMD EPYC, Intel Xeon).", "ωB97X-D3(BJ) saddle search and vibrations, and single points in four functionals, in PySCF (24 atoms): 2,531 s on 16 vCPUs (AMD EPYC)."]}